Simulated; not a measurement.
{"formula": "AgCmS2", "space_group": "P2_1/c", "property": "effective masses", "method": {"name": "r²SCAN without spin–orbit coupling or phonons, as the bare bands' conductivity masses, averaged over each edge's carriers at 300 K", "program": "The DFT code and BoltzTraP2 26.3.1", "known_error": "We have no test on magnets or on f bands, whose masses depend strongly on the functional."}, "notes": ["A carrier's mass is the harmonic mean over directions.", "The distance to the next band is the least at one k-point, among the states within 0.1 eV of the edge.", "The moments are held in their order, which a real crystal may have lost at 300 K. Another order, even of nearly the same energy, can halve or double a heavy mass.", "In reality an actinide's 5f bands are much changed by spin–orbit coupling and by correlation, which are left out, so the figures for any edge that is made of them are only a rough guide.", "Coordinates of k are in the reciprocal axes of the conventional cell.", "The remaining notes are on the crystal's structure and ground state.", "Nearly all the compounds of Cm from which the hull is built are copies of like elements' compounds, so a missing competing phase is likelier than usual.", "The gap in r²SCAN is typically 20 to 30% too narrow, by our tests.", "r²SCAN can choose the wrong magnetic order, or give one to a crystal that really has none."], "caution": "The crystal's structure or ground state is in some doubt; see the notes after the results.", "values": {"electron_mass_mₑ": 0.55, "electron_masses_by_direction_mₑ": {"along b": 0.42, "at 11° from a": 0.46, "at 11° from the normal to the ab plane": 1.2}, "electron_density_of_states_mass_mₑ": 0.59, "effective_density_of_conduction_states_at_300_K_per_cm3": 1.1e+19, "conduction_bottom_at": "Γ", "distance_to_the_next_conduction_band_of_its_spin_eV": 0.47, "hole_mass_mₑ": 1.1, "hole_masses_by_direction_mₑ": {"at 8° from [10−1]": 0.67, "along b": 1.1, "at 6° from [101]": 4.2}, "hole_density_of_states_mass_mₑ": 3.5, "effective_density_of_valence_states_at_300_K_per_cm3": 1.6e+20, "valence_top_at": "near k = (0.1, 0.17, 0.17)", "distance_to_the_next_valence_band_of_its_spin_eV": 0.19}, "structure": {"cell": {"a": 6.912, "b": 7.099, "c": 7.115, "beta": 102.06}, "sites": [["Ag", "4e", 0.1828, 0.0767, 0.1364], ["Cm", "4e", 0.2967, 0.5553, 0.1999], ["S", "4e", 0.0708, 0.6612, 0.8355], ["S", "4e", 0.4324, 0.239, 0.9904]], "relaxed_in": "r²SCAN", "starting_structure": "a guess, made by putting other elements into another crystal's structure, with its cell estimated from like compounds, by learned potentials and a fit to DFT's volumes"}, "ground_state": {"method": "r²SCAN", "program": "dft", "energy_above_hull_meV_per_atom": 10, "magnetic_order": "antiferromagnetic"}, "notes_on_the_results": {"notes": ["The remaining notes are on the crystal's structure and ground state.", "The crystal's relaxation moved far from the starting structure.", "The crystal lies 10 meV per atom above another structure of this formula, one built by analogy with a form of YAgS₂, in space group P4_12_12."]}, "run_times": {"this_property": ["r²SCAN single point with band energies, 7 runs (16 atoms, 126 k-points, spin-polarised): from 89 s (bands at 52 k-points) to 5.0 min (bands at 320 k-points) on 16 vCPUs, summing to 22 min.", "BoltzTraP2, band interpolation and Boltzmann transport (16 atoms, 8 bands, 625 irreducible k-points): 19 s on 4 vCPUs (AMD EPYC).", "Together these used 5.9 vCPU-hours."]}}